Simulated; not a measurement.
{"material": "Pnma Ir₃Si₄(100) on P3₁21 Te(10-10)", "family": "metals on semiconductors and insulators", "design": {"substrate": "Te", "film": "Ir3Si4", "fit": 1}, "method": "One abrupt interface between two stoichiometric slabs in vacuum, at 0 K, with the film strained to the substrate. Indices are on the axes of each space group's standard setting. Each crystal was relaxed beforehand in r²SCAN+rVV10 in VASP. The learned potential PET-MAD ranked its faces and endings, and with D3 chose the arrangement, and but for magnetic metals and some other magnets set the film's thinning and inner displacements and each slab's far face, which DFT holds as they are. r²SCAN+rVV10 in our DFT code (PAW, 480 eV, dipole correction) relaxed up to 6 Å on each side of the interface, and the same atoms of each slab alone, for up to three pairs of endings. The values are those of the pair with the highest work of separation less the cost of its two cuts, which is the potential's less what the bare slabs gain in DFT. Band edges are those of the unstrained bulk crystals in HSE06, plus any spin–orbit shift from r²SCAN in VASP, lined up by the atoms' potentials in each slab's middle, and followed to the interface along any field there.", "check_against_measurements": {"summary": "The barriers were compared with published measurements on 249 pairs, whatever face was measured and with a pair's two barriers related by its measured gap, and were 0.45 eV off for electrons and 0.53 for holes (root mean square), with the largest misses on wide gaps. Their differences between two substrates under one metal beat predicting none, though for electrons only narrowly without the gaps of over 5 eV, but those between two metals on one substrate didn't: they were 0.44 eV off against 0.38, though 70% of those measured at 0.2 eV or more had the right sign. The works were compared with those of 62 pairs, mostly from liquid drops on ceramics or glass and then raised by 28% (the median by which the solid metals' calculated surface energies exceed their liquids' measured surface tensions), and were 0.76 J/m² too high on average, most of all on nitrides, SiC and diamond, and their differences were worse than predicting none (1.04 against 0.54 J/m²). The dipole is unchecked. Where two metals' barriers were calculated to differ by 0.65 eV or more, the measured difference was typically a third of that, so a ranking of metals is the calculation's, and may not hold in real contacts. The 25 electron barriers that were calculated at 0.6 eV or less, with 1.5 eV or more for holes, were 0.5 eV too low on average. About a fifth of the library was added after this comparison: most of its magnets, ordered alloys and semimetals, every crystal of over 24 atoms, and those with Pr, Nd or a noble gas. Eleven electron barriers with those metals, seven of them Cr's, were then 0.77 eV off, or 0.43 without Cr on BN, which was 2.2 eV too low. Three more were stopped unfinished.", "properties": {"electron barrier": {"bar": "missed, with an error in a change of substrate of 0.63 eV, against a bar of 0.40 and 1.31 for predicting no change", "least_change_taken_as_resolved": "0.65 eV"}, "hole barrier": {"bar": "missed, with an error in a change of substrate of 0.80 eV, against a bar of 0.40 and 1.71 for predicting no change", "least_change_taken_as_resolved": "0.8 eV"}}, "failed": {"a barrier's change between two metals on one substrate": "an error of 0.44 eV, against a bar of 0.40 and 0.38 for predicting no change", "work of separation": "an error in a change of 1.04 J/m², against a bar of 0.45 and 0.54 for predicting no change"}}, "known_limit": "Against measurements of liquid metals on crystals with a gap, this method's works of separation did worse than predicting no change. They are those of ideal, clean faces, and can be many times the measured ones, above all on diamond, SiC and nitrides.", "warnings": ["Only those faces of Ir₃Si₄ that have small cells were tried, so it may have one of lower energy.", "Nothing tests how far the two crystals would react in time, or whether this interface could be grown. Other faces, endings or oxygen contents can give very different values."], "caution": "Some of these results are doubtful; see the notes after them.", "substrate": {"formula": "Te", "space_group": "P3_121", "lattice_lengths_A": [4.467, 4.467, 5.95], "face": "(10-10)", "cells_in_the_ending": 1, "outer_planes_before_relaxing": "Te, Te at 1.0 Å, Te at 2.1 Å", "hse06_gap_eV": 0.41, "r2scan_rvv10_gap_without_spin_orbit_coupling_eV": 0.34, "spin_orbit_coupling_included": true, "bare_ionisation_energy_eV": 4.7, "bare_electron_affinity_eV": 4.29}, "film": {"formula": "Ir3Si4", "space_group": "Pnma", "lattice_lengths_A": [18.859, 3.691, 5.79], "face": "(100)", "cells_in_the_ending": 1, "outer_planes_before_relaxing": "Si, Ir₂ at 1.0 Å, Si at 1.6 Å, Si at 2.6 Å", "on_the_relaxed_bare_face": "each element's outermost atom lies at a depth of 0.0 Å for Si and 1.1 Å for Ir", "note": "The lattice lengths are the unstrained crystal's, and the bare levels the strained film's.", "bare_work_function_eV": 4.7}, "fit": "5 cells of Ir₃Si₄(100) on 4 of Te(10-10), with [001] along [0001], in 106.3 Å² and 212 atoms; the film is strained by +2.8% and −3.2% in the plane and +0.5% along its normal", "values": {"electron_barrier_eV": 0.26, "hole_barrier_eV": 0.15, "work_of_separation_J_per_m2": 1.72, "shortest_distance_across_A": 2.54, "interface_dipole_eV": 0.14}, "standard_errors": {}, "definitions": {"electron_barrier_eV": "The substrate's conduction edge less the Fermi level.", "hole_barrier_eV": "The Fermi level less the substrate's valence edge.", "work_of_separation_J_per_m2": "The energy to part the interface into two relaxed slabs, with the film still strained.", "shortest_distance_across_A": "The shortest distance between an atom of the substrate and one of the film.", "interface_dipole_eV": "How far joining raises the film's levels against the substrate's, from where a common vacuum level puts them."}, "search": ["the learned potential PET-MAD, with D3's dispersion, relaxed 48 placings of 3 pairs of endings, and has a work of separation of 1.82 J/m² for this one", "Te ends, before relaxing and in one cell of its face, in Te, Te at 1.0 Å, Te at 2.1 Å", "Ir₃Si₄ ends, before relaxing and in one cell of its face, in Si, Ir₂ at 1.0 Å, Si at 1.6 Å, Si at 2.6 Å"], "other_endings": ["in the same DFT with Ir₃Si₄ ending in Si, Ir at 0.3 Å, Ir at 1.5 Å, Si at 1.9 Å, which ranks 0.14 J/m² behind: electron barrier 0.25 eV, hole barrier 0.16 eV, dipole +0.19 eV and work of separation 1.35 J/m², with a bare work function of 4.73 eV for Ir₃Si₄ and Ir–Te nearest across (its joined cell's furthest atom, of Te, moved 1.31 Å; less sure, for a rearranged joined cell)", "in the same DFT with Ir₃Si₄ ending in Si, Si at 1.0 Å, Ir₂ at 1.6 Å, Si at 2.6 Å, which ranks 0.23 J/m² behind: electron barrier 0.38 eV, hole barrier 0.03 eV, dipole −0.07 eV and work of separation 1.27 J/m², with a bare work function of 4.60 eV for Ir₃Si₄ and Si–Te nearest across (its joined cell's furthest atom, of Te, moved 1.11 Å)"], "bonding": "shortest distance across 2.54 Å (Si–Te, the film's atom first); contacts within 1.17 times their covalent radii and 0.7 Å of both atoms' shortest: Si–Te 5.6 per nm² at 2.54–2.78 Å, Ir–Te 11.3 per nm² at 2.55–2.94 Å", "structure": {"cell_A": [[0.0, 5.95, 0.0], [-17.866, 0.0, 0.0], [0.0, 0.0, 56.0]], "symbols": "Te Te Te Te Te Te Te Te Te Te Te Te Te Te Te Te Te Te Te Te Te Te Te Te Te Te Te Te Te Te Te Te Te Te Te Te Te Te Te Te Te Te Te Te Te Te Te Te Te Te Te Te Te Te Te Te Te Te Te Te Te Te Te Te Te Te Te Te Te Te Te Te Si Ir Ir Si Si Si Ir Ir Si Si Si Ir Ir Si Si Ir Ir Si Si Si Ir Ir Si Si Si Ir Ir Si Si Ir Ir Si Si Si Ir Ir Si Si Si Ir Ir Si Si Ir Ir Si Si Si Ir Ir Si Si Si Ir Ir Si Si Ir Ir Si Si Si Ir Ir Si Si Si Ir Ir Si Si Ir Ir Si Si Si Ir Ir Si Si Si Ir Ir Si Si Ir Ir Si Si Si Ir Ir Si Si Si Ir Ir Si Si Ir Ir Si Si Si Ir Ir Si Si Si Ir Ir Si Si Ir Ir Si Si Si Ir Ir Si Si Si Ir Ir Si Si Ir Ir Si Si Si Ir Ir Si Si Si Ir Ir Si", "substrate_atoms": 72, "positions_from_the_learned_potential_A": [[-10.65, 5.84, 7.42], [-12.33, 1.9, 8.33], [-10.58, 3.88, 9.44], [-12.83, 5.94, 11.34], [-10.12, 1.98, 12.35], [-12.81, 3.97, 13.38], [-10.57, 0.0, 15.19], [-12.35, 1.98, 16.22], [-10.57, 3.97, 17.24], [-12.81, 0.0, 19.06], [-10.12, 1.98, 20.09], [-12.81, 3.97, 21.11], [-10.57, 0.0, 22.93], [-12.35, 1.98, 23.95], [-10.57, 3.98, 24.99], [-12.73, 5.74, 26.71], [-9.4, 2.26, 27.96], [-10.93, 4.93, 29.58], [-6.18, 5.84, 7.42], [-7.86, 1.9, 8.33], [-6.12, 3.88, 9.44], [-8.36, 5.94, 11.34], [-5.65, 1.98, 12.35], [-8.34, 3.97, 13.38], [-6.11, 0.0, 15.19], [-7.88, 1.98, 16.22], [-6.11, 3.97, 17.24], [-8.34, 0.0, 19.06], [-5.65, 1.98, 20.09], [-8.34, 3.97, 21.11], [-6.11, 0.0, 22.93], [-7.88, 1.98, 23.95], [-6.2, 3.99, 25.0], [-8.75, 5.86, 26.75], [-5.5, 2.0, 28.05], [-7.14, 4.87, 29.59], [-1.72, 5.84, 7.42], [-3.4, 1.9, 8.33], [-1.65, 3.88, 9.44], [-3.89, 5.94, 11.34], [-1.18, 1.98, 12.35], [-3.87, 3.97, 13.38], [-1.64, 0.0, 15.19], [-3.42, 1.98, 16.22], [-1.64, 3.97, 17.24], [-3.87, 0.0, 19.06], [-1.18, 1.98, 20.09], [-3.87, 3.97, 21.11], [-1.64, 0.0, 22.93], [-3.42, 1.98, 23.95], [-1.76, 4.01, 24.99], [-2.65, 1.25, 27.83], [-16.28, 2.15, 28.02], [-2.03, 4.26, 29.5], [-15.12, 5.84, 7.42], [-16.8, 1.9, 8.33], [-15.05, 3.88, 9.44], [-17.29, 5.94, 11.34], [-14.58, 1.98, 12.35], [-17.27, 3.97, 13.38], [-15.04, 0.0, 15.19], [-16.82, 1.98, 16.22], [-15.04, 3.97, 17.24], [-17.27, 0.0, 19.06], [-14.58, 1.98, 20.09], [-17.27, 3.97, 21.11], [-15.04, 0.0, 22.93], [-16.82, 1.98, 23.95], [-15.09, 4.02, 24.99], [-17.81, 5.91, 27.48], [-12.83, 2.22, 27.95], [-14.74, 4.93, 29.57], [-7.39, 5.05, 48.58], [-5.61, 0.36, 47.59], [-7.39, 2.69, 47.59], [-5.61, 4.01, 47.16], [-7.39, 0.81, 46.05], [-7.39, 3.47, 45.33], [-5.6, 5.09, 44.92], [-7.39, 1.55, 43.76], [-5.6, 3.21, 43.41], [-5.6, 5.84, 42.63], [-7.39, 2.65, 41.63], [-5.6, 3.99, 41.06], [-7.39, 0.4, 41.01], [-5.6, 1.71, 39.96], [-7.39, 4.69, 39.26], [-5.6, 3.38, 38.22], [-7.39, 1.01, 38.16], [-5.6, 5.62, 37.59], [-7.39, 2.87, 36.59], [-7.38, 0.21, 35.83], [-5.58, 4.51, 35.48], [-7.37, 2.11, 34.29], [-5.59, 0.46, 33.93], [-5.49, 3.74, 33.15], [-7.34, 1.02, 32.12], [-5.59, 5.61, 31.65], [-7.35, 3.27, 31.6], [-5.48, 2.08, 30.57], [-10.96, 5.05, 48.58], [-9.18, 0.36, 47.59], [-10.97, 2.69, 47.59], [-9.18, 4.01, 47.16], [-10.96, 0.81, 46.05], [-10.96, 3.47, 45.33], [-9.17, 5.09, 44.92], [-10.96, 1.55, 43.76], [-9.17, 3.21, 43.41], [-9.17, 5.84, 42.63], [-10.96, 2.65, 41.63], [-9.17, 3.99, 41.06], [-10.96, 0.4, 41.01], [-9.17, 1.71, 39.96], [-10.96, 4.69, 39.26], [-9.17, 3.38, 38.22], [-10.96, 1.01, 38.16], [-9.17, 5.62, 37.59], [-10.96, 2.87, 36.59], [-10.96, 0.22, 35.82], [-9.17, 4.52, 35.47], [-10.96, 2.11, 34.27], [-9.15, 0.48, 33.9], [-9.16, 3.78, 33.18], [-10.95, 0.99, 32.11], [-9.12, 5.64, 31.51], [-10.96, 3.27, 31.58], [-9.15, 1.99, 30.56], [-14.54, 5.05, 48.58], [-12.75, 0.36, 47.59], [-14.54, 2.69, 47.59], [-12.75, 4.01, 47.16], [-14.54, 0.81, 46.05], [-14.53, 3.47, 45.33], [-12.75, 5.09, 44.92], [-14.53, 1.55, 43.76], [-12.75, 3.21, 43.41], [-12.75, 5.84, 42.63], [-14.53, 2.65, 41.63], [-12.75, 3.99, 41.06], [-14.53, 0.4, 41.01], [-12.75, 1.71, 39.96], [-14.53, 4.69, 39.26], [-12.75, 3.38, 38.22], [-14.53, 1.01, 38.16], [-12.75, 5.62, 37.59], [-14.53, 2.87, 36.59], [-14.54, 0.22, 35.82], [-12.76, 4.52, 35.46], [-14.55, 2.11, 34.27], [-12.76, 0.48, 33.89], [-12.77, 3.78, 33.18], [-14.57, 1.03, 32.11], [-12.78, 5.65, 31.5], [-14.58, 3.29, 31.59], [-12.78, 2.01, 30.57], [-0.25, 5.05, 48.58], [-16.33, 0.36, 47.59], [-0.25, 2.69, 47.59], [-16.33, 4.01, 47.16], [-0.24, 0.81, 46.05], [-0.24, 3.47, 45.33], [-16.32, 5.09, 44.92], [-0.24, 1.55, 43.76], [-16.32, 3.21, 43.41], [-16.32, 5.84, 42.63], [-0.24, 2.65, 41.63], [-16.32, 3.99, 41.06], [-0.24, 0.4, 41.01], [-16.32, 1.71, 39.96], [-0.24, 4.69, 39.26], [-16.32, 3.38, 38.22], [-0.24, 1.01, 38.16], [-16.32, 5.62, 37.59], [-0.24, 2.87, 36.59], [-0.23, 0.23, 35.83], [-16.34, 4.52, 35.47], [-0.22, 2.18, 34.28], [-16.34, 0.47, 33.91], [-16.45, 3.75, 33.13], [-0.27, 0.96, 32.14], [-16.33, 5.63, 31.62], [-0.54, 3.16, 31.45], [-16.45, 2.08, 30.59], [-3.82, 5.05, 48.58], [-2.03, 0.36, 47.59], [-3.82, 2.69, 47.59], [-2.03, 4.01, 47.16], [-3.82, 0.81, 46.05], [-3.81, 3.47, 45.33], [-2.03, 5.09, 44.92], [-3.82, 1.55, 43.76], [-2.03, 3.21, 43.41], [-2.03, 5.84, 42.63], [-3.81, 2.65, 41.63], [-2.03, 3.99, 41.06], [-3.81, 0.4, 41.01], [-2.03, 1.71, 39.96], [-3.81, 4.69, 39.26], [-2.03, 3.38, 38.22], [-3.81, 1.01, 38.16], [-2.03, 5.62, 37.59], [-3.81, 2.87, 36.59], [-3.82, 0.23, 35.84], [-2.02, 4.5, 35.53], [-3.83, 2.17, 34.3], [-2.03, 0.51, 33.98], [-2.03, 3.72, 33.33], [-3.81, 0.97, 32.16], [-2.04, 5.57, 31.72], [-3.56, 3.2, 31.52], [-2.11, 1.61, 30.4]], "relaxed_positions_A": [[-10.65, 5.84, 7.42], [-12.33, 1.9, 8.33], [-10.58, 3.88, 9.44], [-12.83, 5.94, 11.34], [-10.12, 1.98, 12.35], [-12.81, 3.97, 13.38], [-10.57, 0.0, 15.19], [-12.35, 1.98, 16.22], [-10.57, 3.97, 17.24], [-12.81, 0.0, 19.06], [-10.12, 1.98, 20.09], [-12.81, 3.97, 21.11], [-10.57, 0.0, 22.93], [-12.35, 1.98, 23.95], [-10.52, 3.85, 24.82], [-12.42, 5.87, 26.89], [-9.1, 2.43, 28.12], [-10.96, 4.85, 29.74], [-6.18, 5.84, 7.42], [-7.86, 1.9, 8.33], [-6.12, 3.88, 9.44], [-8.36, 5.94, 11.34], [-5.65, 1.98, 12.35], [-8.34, 3.97, 13.38], [-6.11, 0.0, 15.19], [-7.88, 1.98, 16.22], [-6.11, 3.97, 17.24], [-8.34, 0.0, 19.06], [-5.65, 1.98, 20.09], [-8.34, 3.97, 21.11], [-6.11, 0.0, 22.93], [-7.88, 1.98, 23.95], [-6.25, 4.02, 24.99], [-9.48, 6.06, 26.85], [-5.4, 2.16, 28.13], [-7.13, 4.9, 29.66], [-1.72, 5.84, 7.42], [-3.4, 1.9, 8.33], [-1.65, 3.88, 9.44], [-3.89, 5.94, 11.34], [-1.18, 1.98, 12.35], [-3.87, 3.97, 13.38], [-1.64, 0.0, 15.19], [-3.42, 1.98, 16.22], [-1.64, 3.97, 17.24], [-3.87, 0.0, 19.06], [-1.18, 1.98, 20.09], [-3.87, 3.97, 21.11], [-1.64, 0.0, 22.93], [-3.42, 1.98, 23.95], [-1.74, 4.0, 24.99], [-2.69, 1.18, 27.95], [-16.58, 2.19, 28.08], [-2.07, 4.26, 29.61], [-15.12, 5.84, 7.42], [-16.8, 1.9, 8.33], [-15.05, 3.88, 9.44], [-17.29, 5.94, 11.34], [-14.58, 1.98, 12.35], [-17.27, 3.97, 13.38], [-15.04, 0.0, 15.19], [-16.82, 1.98, 16.22], [-15.04, 3.97, 17.24], [-17.27, 0.0, 19.06], [-14.58, 1.98, 20.09], [-17.27, 3.97, 21.11], [-15.04, 0.0, 22.93], [-16.82, 1.98, 23.95], [-15.1, 3.99, 24.96], [-17.73, 5.73, 27.56], [-12.81, 2.29, 28.1], [-14.8, 4.91, 29.63], [-7.41, 5.03, 48.7], [-5.62, 0.34, 47.7], [-7.41, 2.66, 47.71], [-5.62, 3.99, 47.27], [-7.4, 0.79, 46.16], [-7.4, 3.45, 45.44], [-5.62, 5.07, 45.04], [-7.4, 1.53, 43.87], [-5.61, 3.19, 43.52], [-5.61, 5.82, 42.74], [-7.4, 2.63, 41.75], [-5.61, 3.96, 41.18], [-7.4, 0.38, 41.12], [-5.61, 1.69, 40.07], [-7.4, 4.66, 39.37], [-5.61, 3.35, 38.33], [-7.4, 0.99, 38.27], [-5.61, 5.6, 37.7], [-7.4, 2.84, 36.7], [-7.39, 0.21, 35.93], [-5.62, 4.49, 35.58], [-7.38, 2.12, 34.4], [-5.6, 0.45, 34.05], [-5.48, 3.76, 33.25], [-7.37, 1.06, 32.23], [-5.64, 5.65, 31.74], [-7.34, 3.31, 31.69], [-5.5, 2.03, 30.67], [-10.98, 5.03, 48.7], [-9.19, 0.34, 47.7], [-10.98, 2.66, 47.71], [-9.2, 3.99, 47.27], [-10.98, 0.79, 46.16], [-10.98, 3.45, 45.44], [-9.19, 5.07, 45.04], [-10.98, 1.53, 43.87], [-9.19, 3.19, 43.52], [-9.19, 5.82, 42.74], [-10.97, 2.63, 41.75], [-9.19, 3.96, 41.18], [-10.97, 0.38, 41.12], [-9.19, 1.69, 40.07], [-10.97, 4.66, 39.37], [-9.19, 3.35, 38.33], [-10.97, 0.99, 38.27], [-9.19, 5.6, 37.7], [-10.97, 2.84, 36.7], [-10.97, 0.19, 35.92], [-9.17, 4.5, 35.57], [-10.98, 2.09, 34.41], [-9.17, 0.48, 34.02], [-9.15, 3.77, 33.3], [-10.98, 0.99, 32.23], [-9.15, 5.67, 31.64], [-10.98, 3.28, 31.74], [-9.16, 2.03, 30.7], [-14.55, 5.03, 48.7], [-12.77, 0.34, 47.7], [-14.56, 2.66, 47.71], [-12.77, 3.99, 47.27], [-14.55, 0.79, 46.16], [-14.55, 3.45, 45.44], [-12.76, 5.07, 45.04], [-14.55, 1.53, 43.87], [-12.76, 3.19, 43.52], [-12.76, 5.82, 42.74], [-14.55, 2.63, 41.75], [-12.76, 3.96, 41.18], [-14.55, 0.38, 41.12], [-12.76, 1.69, 40.07], [-14.55, 4.66, 39.37], [-12.76, 3.35, 38.33], [-14.55, 0.99, 38.27], [-12.76, 5.6, 37.7], [-14.55, 2.84, 36.7], [-14.56, 0.22, 35.92], [-12.79, 4.5, 35.57], [-14.57, 2.13, 34.39], [-12.78, 0.48, 34.02], [-12.81, 3.76, 33.29], [-14.57, 1.06, 32.23], [-12.8, 5.66, 31.64], [-14.62, 3.31, 31.66], [-12.79, 2.02, 30.68], [-0.26, 5.03, 48.7], [-16.34, 0.34, 47.7], [-0.26, 2.66, 47.71], [-16.34, 3.99, 47.27], [-0.26, 0.79, 46.16], [-0.26, 3.45, 45.44], [-16.33, 5.07, 45.04], [-0.26, 1.53, 43.87], [-16.33, 3.19, 43.52], [-16.33, 5.82, 42.74], [-0.25, 2.63, 41.75], [-16.33, 3.96, 41.18], [-0.25, 0.38, 41.12], [-16.33, 1.69, 40.07], [-0.25, 4.66, 39.37], [-16.33, 3.35, 38.33], [-0.25, 0.99, 38.27], [-16.33, 5.6, 37.7], [-0.25, 2.84, 36.7], [-0.25, 0.21, 35.93], [-16.33, 4.5, 35.57], [-0.23, 2.15, 34.4], [-16.35, 0.46, 34.03], [-16.48, 3.76, 33.23], [-0.27, 0.95, 32.23], [-16.3, 5.66, 31.72], [-0.51, 3.15, 31.57], [-16.46, 2.02, 30.63], [-3.83, 5.03, 48.7], [-2.05, 0.34, 47.7], [-3.84, 2.66, 47.71], [-2.05, 3.99, 47.27], [-3.83, 0.79, 46.16], [-3.83, 3.45, 45.44], [-2.04, 5.07, 45.04], [-3.83, 1.53, 43.87], [-2.04, 3.19, 43.52], [-2.04, 5.82, 42.74], [-3.83, 2.63, 41.75], [-2.04, 3.96, 41.18], [-3.83, 0.38, 41.12], [-2.04, 1.69, 40.07], [-3.83, 4.66, 39.37], [-2.04, 3.35, 38.33], [-3.83, 0.99, 38.27], [-2.04, 5.6, 37.7], [-3.83, 2.84, 36.7], [-3.83, 0.2, 35.93], [-2.04, 4.47, 35.64], [-3.85, 2.14, 34.42], [-2.04, 0.48, 34.1], [-2.03, 3.69, 33.42], [-3.82, 0.96, 32.27], [-2.05, 5.56, 31.83], [-3.61, 3.18, 31.63], [-2.12, 1.63, 30.5]], "largest_force_eV_per_A": 0.032}, "notes_on_the_results": {"warnings": ["The joined cell has rearranged, moving an atom of Te in Te by 2.8 Å, and another search could end elsewhere.", "Alone, the slab of Ir₃Si₄ has rearranged, moving an atom of Si by 1.4 Å. Its bare levels are that slab's, and the work is measured against it."]}, "run_times": ["structure search with the learned potential PET-MAD and D3 (212 atoms): 551 s on 16 vCPUs (Intel Xeon).", "r²SCAN+rVV10 potentials and edges of a bulk crystal in our DFT code (3 atoms): 4 s on 16 vCPUs (AMD EPYC).", "HSE06 band edges of a bulk crystal in our DFT code (3 atoms): 7 s on 16 vCPUs (AMD EPYC).", "r²SCAN+rVV10 relaxation of a slab in our DFT code, 8 runs (72 to 212 atoms): 208 to 4,006 s each on 16 vCPUs (AMD EPYC, Intel Xeon).", "r²SCAN+rVV10 single point of a slab in our DFT code, 3 runs (212 atoms): 258 to 460 s each on 60 vCPUs (AMD EPYC).", "r²SCAN+rVV10 single point of a slab in our DFT code, 4 runs (72 to 140 atoms): 86 to 348 s each on 16 vCPUs (AMD EPYC)."]}